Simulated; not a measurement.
{"material": "I4/mmm TaNi₂(110) on R-3m RbYS₂(10-14)", "family": "metals on semiconductors and insulators", "design": {"substrate": "RbYS2", "film": "TaNi2", "fit": 1}, "method": "One abrupt interface between two stoichiometric slabs in vacuum, at 0 K, with the film strained to the substrate. Indices are on the axes of each space group's standard setting. Each crystal was relaxed beforehand in r²SCAN+rVV10 in VASP. The learned potential PET-MAD ranked its faces and endings, and with D3 chose the arrangement, and but for magnetic metals and some other magnets set the film's thinning and inner displacements and each slab's far face, which DFT holds as they are. r²SCAN+rVV10 in our DFT code (PAW, 480 eV, dipole correction) relaxed up to 6 Å on each side of the interface, and the same atoms of each slab alone, for up to three pairs of endings. The values are those of the pair with the highest work of separation less the cost of its two cuts, which is the potential's less what the bare slabs gain in DFT. Band edges are those of the unstrained bulk crystals in HSE06, plus any spin–orbit shift from r²SCAN in VASP, lined up by the atoms' potentials in each slab's middle, and followed to the interface along any field there.", "check_against_measurements": {"summary": "The barriers were compared with published measurements on 249 pairs, whatever face was measured and with a pair's two barriers related by its measured gap, and were 0.45 eV off for electrons and 0.53 for holes (root mean square), with the largest misses on wide gaps. Their differences between two substrates under one metal beat predicting none, though for electrons only narrowly without the gaps of over 5 eV, but those between two metals on one substrate didn't: they were 0.44 eV off against 0.38, though 70% of those measured at 0.2 eV or more had the right sign. The works were compared with those of 62 pairs, mostly from liquid drops on ceramics or glass and then raised by 28% (the median by which the solid metals' calculated surface energies exceed their liquids' measured surface tensions), and were 0.76 J/m² too high on average, most of all on nitrides, SiC and diamond, and their differences were worse than predicting none (1.04 against 0.54 J/m²). The dipole is unchecked. Where two metals' barriers were calculated to differ by 0.65 eV or more, the measured difference was typically a third of that, so a ranking of metals is the calculation's, and may not hold in real contacts. The 25 electron barriers that were calculated at 0.6 eV or less, with 1.5 eV or more for holes, were 0.5 eV too low on average. About a fifth of the library was added after this comparison: most of its magnets, ordered alloys and semimetals, every crystal of over 24 atoms, and those with Pr, Nd or a noble gas. Eleven electron barriers with those metals, seven of them Cr's, were then 0.77 eV off, or 0.43 without Cr on BN, which was 2.2 eV too low. Three more were stopped unfinished.", "properties": {"electron barrier": {"bar": "missed, with an error in a change of substrate of 0.63 eV, against a bar of 0.40 and 1.31 for predicting no change", "least_change_taken_as_resolved": "0.65 eV"}, "hole barrier": {"bar": "missed, with an error in a change of substrate of 0.80 eV, against a bar of 0.40 and 1.71 for predicting no change", "least_change_taken_as_resolved": "0.8 eV"}}, "failed": {"a barrier's change between two metals on one substrate": "an error of 0.44 eV, against a bar of 0.40 and 0.38 for predicting no change", "work of separation": "an error in a change of 1.04 J/m², against a bar of 0.45 and 0.54 for predicting no change"}}, "known_limit": "Against measurements of liquid metals on crystals with a gap, this method's works of separation did worse than predicting no change. They are those of ideal, clean faces, and can be many times the measured ones, above all on diamond, SiC and nitrides. Our DFT code often warns that a k-mesh, which is shifted off Γ, lacks the crystal's symmetry. For 107 bulk crystals with that warning, the HSE06 gaps were within 0.1 eV of VASP's. Its effect on the slabs is untested.", "warnings": ["Nothing tests how far the two crystals would react in time, or whether this interface could be grown. Other faces, endings or oxygen contents can give very different values."], "substrate": {"formula": "RbYS2", "space_group": "R-3m", "lattice_lengths_A": [4.047, 4.047, 22.85], "face": "(10-14)", "cells_in_the_ending": 1, "outer_planes_before_relaxing": "RbYS, S at 0.4 Å, RbYS at 3.1 Å", "on_the_relaxed_bare_face": "each element's outermost atom lies at a depth of 0.0 Å for Rb, 0.1 Å for S and 0.5 Å for Y", "hse06_gap_eV": 3.22, "r2scan_rvv10_gap_without_spin_orbit_coupling_eV": 2.65, "spin_orbit_coupling_included": true, "bare_ionisation_energy_eV": 5.16, "bare_electron_affinity_eV": 1.94}, "film": {"formula": "TaNi2", "space_group": "I4/mmm", "lattice_lengths_A": [3.135, 3.135, 7.807], "face": "(110)", "cells_in_the_ending": 1, "outer_planes_before_relaxing": "TaNi₂, TaNi₂ at 2.2 Å", "on_the_relaxed_bare_face": "each element's outermost atom lies at a depth of 0.0 Å for Ta and 0.1 Å for Ni", "note": "The lattice lengths are the unstrained crystal's, and the bare levels the strained film's.", "bare_work_function_eV": 4.82}, "fit": "4 cells of TaNi₂(110) on 2 of RbYS₂(10-14), with [001] along [1-210], in 72.3 Å² and 128 atoms; the film is strained by +3.7% and +0.8% in the plane and −1.4% along its normal", "values": {"electron_barrier_eV": 0.68, "hole_barrier_eV": 2.54, "work_of_separation_J_per_m2": 1.4, "shortest_distance_across_A": 2.28, "interface_dipole_eV": 2.2}, "standard_errors": {}, "definitions": {"electron_barrier_eV": "The substrate's conduction edge less the Fermi level.", "hole_barrier_eV": "The Fermi level less the substrate's valence edge.", "work_of_separation_J_per_m2": "The energy to part the interface into two relaxed slabs, with the film still strained.", "shortest_distance_across_A": "The shortest distance between an atom of the substrate and one of the film.", "interface_dipole_eV": "How far joining raises the film's levels against the substrate's, from where a common vacuum level puts them."}, "search": ["the learned potential PET-MAD, with D3's dispersion, relaxed 32 placings, and has a work of separation of 1.57 J/m² for this one", "RbYS₂ ends, before relaxing and in one cell of its face, in RbYS, S at 0.4 Å, RbYS at 3.1 Å", "TaNi₂ ends, before relaxing and in one cell of its face, in TaNi₂, TaNi₂ at 2.2 Å"], "other_endings": [], "bonding": "shortest distance across 2.28 Å (Ni–S, the film's atom first); contacts within 1.17 times their covalent radii and 0.7 Å of both atoms' shortest: Ni–S 2.8 per nm² at 2.28 Å, Ta–S 5.5 per nm² at 2.49–3.13 Å, Ni–Y 2.8 per nm² at 2.78 Å, Ni–Rb 5.5 per nm² at 3.10–3.63 Å, Ta–Y 2.8 per nm² at 3.32–3.33 Å, Ta–Rb 2.8 per nm² at 3.59–3.60 Å", "structure": {"cell_A": [[8.095, 0.0, 0.0], [0.0, 8.936, 0.0], [0.0, 0.0, 44.8]], "symbols": "S Rb Y S S Rb Y S S Rb Y S S Rb Y S S Rb Y S S Rb Y S S Rb Y S S Rb Y S S Rb Y S S Rb Y S S Rb Y S S Rb Y S S Rb Y S S Rb Y S Ta Ni Ni Ta Ni Ni Ta Ni Ni Ta Ni Ni Ta Ni Ni Ta Ni Ni Ta Ni Ni Ta Ni Ni Ta Ni Ni Ta Ni Ni Ta Ni Ni Ta Ni Ni Ta Ni Ni Ta Ni Ni Ta Ni Ni Ta Ni Ni Ta Ni Ni Ta Ni Ni Ta Ni Ni Ta Ni Ni Ta Ni Ni Ta Ni Ni Ta Ni Ni Ta Ni Ni", "substrate_atoms": 56, "positions_from_the_learned_potential_A": [[2.03, 0.53, 6.64], [4.05, 6.79, 6.6], [4.05, 2.26, 7.07], [2.02, 4.17, 7.06], [4.05, 2.36, 9.71], [2.03, 8.66, 9.81], [2.02, 4.26, 9.82], [4.05, 6.1, 10.04], [2.02, 4.2, 12.6], [4.05, 1.6, 12.83], [4.05, 6.07, 12.83], [2.02, 7.94, 13.05], [4.05, 6.04, 15.59], [2.02, 3.44, 15.81], [2.02, 7.9, 15.81], [4.05, 0.84, 16.04], [2.02, 7.87, 18.58], [4.05, 5.27, 18.8], [4.05, 0.8, 18.8], [2.02, 2.67, 19.03], [4.07, 0.75, 21.56], [2.04, 7.04, 21.67], [2.03, 2.62, 21.78], [4.1, 4.44, 22.11], [2.04, 2.45, 24.59], [0.04, 8.86, 24.58], [0.14, 4.42, 24.93], [2.05, 6.35, 24.72], [6.07, 0.53, 6.64], [0.01, 6.79, 6.6], [8.09, 2.26, 7.07], [6.07, 4.17, 7.06], [0.0, 2.36, 9.71], [6.07, 8.66, 9.81], [6.07, 4.26, 9.82], [8.09, 6.1, 10.04], [6.07, 4.2, 12.6], [8.1, 1.6, 12.83], [8.1, 6.07, 12.83], [6.07, 7.94, 13.05], [8.1, 6.04, 15.59], [6.07, 3.44, 15.81], [6.07, 7.9, 15.81], [8.1, 0.84, 16.04], [6.07, 7.87, 18.58], [8.1, 5.27, 18.8], [8.1, 0.8, 18.8], [6.07, 2.67, 19.03], [8.08, 0.75, 21.56], [6.08, 7.05, 21.86], [6.08, 2.62, 21.7], [8.06, 4.44, 22.11], [6.09, 2.59, 25.3], [4.04, 8.86, 24.58], [3.94, 4.41, 24.93], [6.09, 6.24, 25.41], [6.1, 2.15, 38.2], [0.73, 2.15, 38.13], [7.42, 8.86, 38.14], [6.1, 8.85, 36.07], [0.73, 8.85, 36.07], [7.42, 2.15, 36.07], [6.1, 2.15, 33.89], [0.72, 2.15, 33.89], [7.44, 8.87, 33.89], [6.1, 8.83, 31.75], [0.73, 8.81, 31.76], [7.47, 2.11, 31.65], [6.1, 2.16, 29.52], [0.69, 2.17, 29.35], [7.42, 8.87, 29.65], [6.09, 8.84, 27.55], [0.7, 8.85, 27.56], [7.42, 2.13, 27.23], [6.1, 6.62, 38.2], [0.73, 6.62, 38.13], [7.42, 4.39, 38.14], [6.1, 4.38, 36.07], [0.73, 4.39, 36.07], [7.42, 6.62, 36.07], [6.1, 6.62, 33.89], [0.72, 6.61, 33.89], [7.44, 4.4, 33.89], [6.1, 4.36, 31.74], [0.72, 4.34, 31.75], [7.47, 6.58, 31.66], [6.1, 6.61, 29.54], [0.7, 6.63, 29.38], [7.41, 4.4, 29.62], [6.1, 4.37, 27.42], [0.69, 4.36, 27.56], [7.43, 6.62, 27.28], [2.05, 4.39, 38.2], [4.78, 4.39, 38.13], [3.37, 2.15, 38.14], [2.05, 2.15, 36.07], [4.78, 2.15, 36.07], [3.37, 4.39, 36.07], [2.05, 4.39, 33.89], [4.76, 4.38, 33.89], [3.39, 2.16, 33.89], [2.05, 2.12, 31.67], [4.74, 2.12, 31.64], [3.39, 4.34, 31.76], [2.06, 4.38, 29.59], [4.79, 4.4, 29.63], [3.42, 2.16, 29.34], [2.05, 2.16, 27.2], [4.78, 2.13, 27.21], [3.42, 4.36, 27.56], [2.05, 8.85, 38.2], [4.78, 8.85, 38.13], [3.37, 6.62, 38.14], [2.05, 6.62, 36.07], [4.78, 6.62, 36.07], [3.37, 8.85, 36.07], [2.05, 8.86, 33.89], [4.76, 8.85, 33.89], [3.39, 6.63, 33.89], [2.05, 6.6, 31.68], [4.74, 6.57, 31.67], [3.38, 8.81, 31.76], [2.05, 8.85, 29.56], [4.78, 8.88, 29.65], [3.41, 6.63, 29.39], [2.05, 6.6, 27.23], [4.76, 6.62, 27.28], [3.4, 8.85, 27.56]], "relaxed_positions_A": [[2.03, 0.53, 6.64], [4.05, 6.79, 6.6], [4.05, 2.26, 7.07], [2.02, 4.17, 7.06], [4.05, 2.36, 9.71], [2.03, 8.66, 9.81], [2.02, 4.26, 9.82], [4.05, 6.1, 10.04], [2.02, 4.2, 12.6], [4.05, 1.6, 12.83], [4.05, 6.07, 12.83], [2.02, 7.94, 13.05], [4.05, 6.04, 15.59], [2.02, 3.44, 15.81], [2.02, 7.9, 15.81], [4.05, 0.84, 16.04], [2.02, 7.87, 18.58], [4.05, 5.27, 18.8], [4.05, 0.8, 18.8], [2.02, 2.67, 19.03], [4.07, 0.81, 21.54], [2.03, 7.13, 21.68], [2.03, 2.66, 21.77], [4.03, 4.54, 22.03], [2.04, 2.47, 24.61], [0.0, 8.95, 24.58], [0.12, 4.43, 24.82], [2.04, 6.41, 24.75], [6.07, 0.53, 6.64], [0.01, 6.79, 6.6], [8.09, 2.26, 7.07], [6.07, 4.17, 7.06], [0.0, 2.36, 9.71], [6.07, 8.66, 9.81], [6.07, 4.26, 9.82], [8.09, 6.1, 10.04], [6.07, 4.2, 12.6], [8.1, 1.6, 12.83], [8.1, 6.07, 12.83], [6.07, 7.94, 13.05], [8.1, 6.04, 15.59], [6.07, 3.44, 15.81], [6.07, 7.9, 15.81], [8.1, 0.84, 16.04], [6.07, 7.87, 18.58], [8.1, 5.27, 18.8], [8.1, 0.8, 18.8], [6.07, 2.67, 19.03], [8.09, 0.81, 21.54], [6.08, 7.13, 21.86], [6.08, 2.72, 21.81], [8.13, 4.54, 22.03], [6.09, 2.77, 24.56], [4.08, 8.95, 24.58], [3.96, 4.43, 24.82], [6.09, 6.28, 25.57], [6.09, 2.08, 38.27], [0.73, 2.08, 38.2], [7.41, 8.79, 38.2], [6.09, 8.78, 36.13], [0.72, 8.79, 36.14], [7.42, 2.08, 36.14], [6.09, 2.08, 33.95], [0.71, 2.08, 33.95], [7.44, 8.8, 33.95], [6.1, 8.77, 31.8], [0.71, 8.77, 31.79], [7.45, 2.07, 31.78], [6.1, 2.1, 29.62], [0.75, 2.11, 29.56], [7.41, 8.8, 29.65], [6.09, 8.76, 27.56], [0.71, 8.74, 27.59], [7.43, 2.0, 27.55], [6.09, 6.55, 38.27], [0.73, 6.55, 38.2], [7.41, 4.32, 38.2], [6.09, 4.32, 36.13], [0.72, 4.32, 36.14], [7.42, 6.55, 36.14], [6.09, 6.55, 33.95], [0.71, 6.55, 33.95], [7.44, 4.33, 33.95], [6.1, 4.32, 31.78], [0.7, 4.32, 31.77], [7.45, 6.54, 31.73], [6.09, 6.52, 29.57], [0.72, 6.56, 29.45], [7.4, 4.33, 29.58], [6.09, 4.17, 27.36], [0.68, 4.24, 27.54], [7.44, 6.48, 27.39], [2.05, 4.32, 38.27], [4.77, 4.32, 38.2], [3.37, 2.09, 38.2], [2.05, 2.08, 36.13], [4.77, 2.08, 36.14], [3.37, 4.32, 36.14], [2.05, 4.32, 33.95], [4.76, 4.31, 33.95], [3.39, 2.1, 33.95], [2.05, 2.08, 31.77], [4.74, 2.07, 31.78], [3.4, 4.31, 31.77], [2.05, 4.33, 29.6], [4.79, 4.33, 29.58], [3.34, 2.11, 29.56], [2.05, 2.1, 27.28], [4.76, 2.0, 27.55], [3.41, 4.24, 27.54], [2.05, 8.79, 38.27], [4.77, 8.79, 38.2], [3.37, 6.55, 38.2], [2.05, 6.55, 36.13], [4.77, 6.55, 36.14], [3.37, 8.79, 36.14], [2.05, 8.79, 33.95], [4.76, 8.78, 33.95], [3.39, 6.56, 33.95], [2.05, 6.55, 31.74], [4.74, 6.54, 31.73], [3.38, 8.77, 31.79], [2.05, 8.79, 29.59], [4.78, 8.8, 29.65], [3.38, 6.56, 29.45], [2.05, 6.48, 27.24], [4.74, 6.48, 27.39], [3.38, 8.74, 27.59]], "largest_force_eV_per_A": 0.017}, "run_times": ["structure search with the learned potential PET-MAD and D3 (128 atoms): 157 s on 16 vCPUs (Intel Xeon).", "r²SCAN+rVV10 potentials and edges of a bulk crystal in our DFT code (4 atoms): 6 s on 16 vCPUs (Intel Xeon).", "HSE06 band edges of a bulk crystal in our DFT code (4 atoms): 7 s on 16 vCPUs (AMD EPYC).", "r²SCAN+rVV10 relaxation of a slab in our DFT code, 3 runs (56 to 128 atoms): 31 to 469 s each on 16 vCPUs (Intel Xeon).", "r²SCAN+rVV10 single point of a slab in our DFT code, 3 runs (56 to 128 atoms): 87 to 399 s each on 16 vCPUs (Intel Xeon)."]}